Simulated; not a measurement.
{"material": "Pm-3m LaPb₃(110) on P2₁/c La₂SiO₅(100)", "family": "metals on semiconductors and insulators", "design": {"substrate": "La2SiO5", "film": "LaPb3", "fit": 1}, "method": "One abrupt interface between two stoichiometric slabs in vacuum, at 0 K, with the film strained to the substrate. Indices are on the axes of each space group's standard setting. Each crystal was relaxed beforehand in r²SCAN+rVV10 in VASP. The learned potential PET-MAD ranked its faces and endings, and with D3 chose the arrangement, and but for magnetic metals and some other magnets set the film's thinning and inner displacements and each slab's far face, which DFT holds as they are. r²SCAN+rVV10 in our DFT code (PAW, 480 eV, dipole correction) relaxed up to 6 Å on each side of the interface, and the same atoms of each slab alone, for up to three pairs of endings. The values are those of the pair with the highest work of separation less the cost of its two cuts, which is the potential's less what the bare slabs gain in DFT. Band edges are those of the unstrained bulk crystals in HSE06, plus any spin–orbit shift from r²SCAN in VASP, lined up by the atoms' potentials in each slab's middle, and followed to the interface along any field there.", "check_against_measurements": {"summary": "The barriers were compared with published measurements on 249 pairs, whatever face was measured and with a pair's two barriers related by its measured gap, and were 0.45 eV off for electrons and 0.53 for holes (root mean square), with the largest misses on wide gaps. Their differences between two substrates under one metal beat predicting none, though for electrons only narrowly without the gaps of over 5 eV, but those between two metals on one substrate didn't: they were 0.44 eV off against 0.38, though 70% of those measured at 0.2 eV or more had the right sign. The works were compared with those of 62 pairs, mostly from liquid drops on ceramics or glass and then raised by 28% (the median by which the solid metals' calculated surface energies exceed their liquids' measured surface tensions), and were 0.76 J/m² too high on average, most of all on nitrides, SiC and diamond, and their differences were worse than predicting none (1.04 against 0.54 J/m²). The dipole is unchecked. Where two metals' barriers were calculated to differ by 0.65 eV or more, the measured difference was typically a third of that, so a ranking of metals is the calculation's, and may not hold in real contacts. The 25 electron barriers that were calculated at 0.6 eV or less, with 1.5 eV or more for holes, were 0.5 eV too low on average. About a fifth of the library was added after this comparison: most of its magnets, ordered alloys and semimetals, every crystal of over 24 atoms, and those with Pr, Nd or a noble gas. Eleven electron barriers with those metals, seven of them Cr's, were then 0.77 eV off, or 0.43 without Cr on BN, which was 2.2 eV too low. Three more were stopped unfinished.", "properties": {"electron barrier": {"bar": "missed, with an error in a change of substrate of 0.63 eV, against a bar of 0.40 and 1.31 for predicting no change", "least_change_taken_as_resolved": "0.65 eV"}, "hole barrier": {"bar": "missed, with an error in a change of substrate of 0.80 eV, against a bar of 0.40 and 1.71 for predicting no change", "least_change_taken_as_resolved": "0.8 eV"}}, "failed": {"a barrier's change between two metals on one substrate": "an error of 0.44 eV, against a bar of 0.40 and 0.38 for predicting no change", "work of separation": "an error in a change of 1.04 J/m², against a bar of 0.45 and 0.54 for predicting no change"}}, "known_limit": "Against measurements of liquid metals on crystals with a gap, this method's works of separation did worse than predicting no change. They are those of ideal, clean faces, and can be many times the measured ones, above all on diamond, SiC and nitrides.", "warnings": ["Only those faces of La₂SiO₅ that have small cells were tried, so it may have one of lower energy.", "Nothing tests how far the two crystals would react in time, or whether this interface could be grown. Other faces, endings or oxygen contents can give very different values."], "substrate": {"formula": "La2SiO5", "space_group": "P2_1/c", "lattice_lengths_A": [9.279, 7.502, 7.012], "face": "(100)", "cells_in_the_ending": 1, "outer_planes_before_relaxing": "La₂O₂, O₂ at 0.4 Å, Si₂O₂ at 1.0 Å, O₄ at 2.6 Å", "on_the_relaxed_bare_face": "each element's outermost atom lies at a depth of 0.0 Å for O, 0.1 Å for La and 0.6 Å for Si", "hse06_gap_eV": 6.24, "r2scan_rvv10_gap_without_spin_orbit_coupling_eV": 5.07, "spin_orbit_coupling_included": true, "bare_ionisation_energy_eV": 6.04, "bare_electron_affinity_eV": -0.2}, "film": {"formula": "LaPb3", "space_group": "Pm-3m", "lattice_lengths_A": [4.921, 4.921, 4.921], "face": "(110)", "cells_in_the_ending": 1, "outer_planes_before_relaxing": "LaPb, Pb₂ at 1.7 Å", "on_the_relaxed_bare_face": "each element's outermost atom lies at a depth of 0.0 Å for Pb and 0.4 Å for La", "note": "The lattice lengths are the unstrained crystal's, and the bare levels the strained film's.", "bare_work_function_eV": 3.29}, "fit": "3 cells of LaPb₃(110) on 2 of La₂SiO₅(100), with [1-10] along [001], in 105.2 Å² and 240 atoms; the film is strained by +1.6% and +0.8% in the plane and −0.9% along its normal", "values": {"electron_barrier_eV": 1.56, "hole_barrier_eV": 4.68, "work_of_separation_J_per_m2": 0.89, "shortest_distance_across_A": 2.42, "interface_dipole_eV": 1.92}, "standard_errors": {}, "definitions": {"electron_barrier_eV": "The substrate's conduction edge less the Fermi level.", "hole_barrier_eV": "The Fermi level less the substrate's valence edge.", "work_of_separation_J_per_m2": "The energy to part the interface into two relaxed slabs, with the film still strained.", "shortest_distance_across_A": "The shortest distance between an atom of the substrate and one of the film.", "interface_dipole_eV": "How far joining raises the film's levels against the substrate's, from where a common vacuum level puts them."}, "search": ["the learned potential PET-MAD, with D3's dispersion, relaxed 32 placings of 3 pairs of endings, and has a work of separation of 0.94 J/m² for this one", "La₂SiO₅ ends, before relaxing and in one cell of its face, in La₂O₂, O₂ at 0.4 Å, Si₂O₂ at 1.0 Å, O₄ at 2.6 Å", "LaPb₃ ends, before relaxing and in one cell of its face, in LaPb, Pb₂ at 1.7 Å"], "other_endings": ["in the same DFT with LaPb₃ ending in Pb₂, LaPb at 1.7 Å, which ranks 0.35 J/m² behind: electron barrier 2.93 eV, hole barrier 3.31 eV, dipole +1.26 eV and work of separation 0.55 J/m², with a bare work function of 4.00 eV for LaPb₃ and Pb–O nearest across (its joined cell's furthest atom, of La, moved 0.52 Å)", "in the same DFT with LaPb₃ ending in Pb, LaPb at 1.7 Å (the cut goes through a plane of Pb₂, and leaves it partly filled, with Pb), which ranks 0.39 J/m² behind: electron barrier 2.62 eV, hole barrier 3.62 eV, dipole +1.50 eV and work of separation 0.52 J/m², with a bare work function of 3.93 eV for LaPb₃ and Pb–O nearest across (its joined cell's furthest atom, of Pb, moved 1.39 Å; less sure, for a rearranged joined cell)"], "bonding": "shortest distance across 2.42 Å (La–O, the film's atom first); contacts within 1.17 times their covalent radii and 0.7 Å of both atoms' shortest: La–O 5.7 per nm² at 2.42–3.04 Å, Pb–La 5.7 per nm² at 3.33–3.94 Å, La–La 1.0 per nm² at 3.67 Å", "structure": {"cell_A": [[7.012, 0.0, 0.0], [0.0, 15.003, 0.0], [0.0, 0.0, 51.84]], "symbols": "O O La La O O Si Si O O O O O O La La La La O O O O O O Si Si O O La La O O O O La La O O Si Si O O O O O O La La La La O O O O O O Si Si O O La La O O O O La La O O Si Si O O O O O O La La La La O O O O O O Si Si O O La La O O O O La La O O Si Si O O O O O O La La La La O O O O O O Si Si O O La La O O O O La La O O Si Si O O O O O O La La La La O O O O O O Si Si O O La La O O O O La La O O Si Si O O O O O O La La La La O O O O O O Si Si O O La La O O Pb Pb La Pb Pb Pb La Pb Pb Pb La Pb Pb Pb La Pb Pb Pb La Pb Pb Pb La Pb Pb Pb La Pb Pb Pb La Pb Pb Pb La Pb Pb Pb La Pb Pb Pb La Pb Pb Pb La Pb", "substrate_atoms": 192, "positions_from_the_learned_potential_A": [[3.19, 2.06, 6.66], [6.69, 1.68, 6.67], [3.08, 4.42, 6.64], [6.58, 6.83, 6.64], [5.38, 4.18, 6.62], [1.88, 7.06, 6.62], [3.0, 0.57, 7.25], [6.5, 3.17, 7.25], [0.81, 4.18, 7.29], [4.32, 7.07, 7.28], [2.75, 0.82, 8.89], [6.26, 2.93, 8.9], [3.13, 4.63, 8.89], [6.64, 6.61, 8.89], [0.79, 4.69, 9.77], [4.3, 6.56, 9.77], [4.02, 2.74, 10.02], [0.52, 1.01, 10.01], [1.76, 2.82, 10.9], [5.26, 0.93, 10.9], [2.02, 6.49, 10.97], [5.53, 4.76, 10.97], [4.12, 3.22, 12.48], [0.61, 0.53, 12.48], [1.83, 6.92, 12.53], [5.33, 4.34, 12.53], [6.6, 3.47, 13.11], [3.09, 0.28, 13.11], [1.92, 2.6, 13.33], [5.43, 1.15, 13.33], [1.59, 5.65, 13.49], [5.09, 5.61, 13.49], [0.29, 1.86, 15.12], [3.79, 1.89, 15.12], [6.96, 4.91, 15.28], [3.46, 6.35, 15.28], [2.29, 4.03, 15.49], [5.79, 7.22, 15.49], [0.05, 0.58, 16.07], [3.55, 3.17, 16.07], [4.77, 4.28, 16.12], [1.26, 6.97, 16.12], [6.86, 0.99, 17.65], [3.36, 2.76, 17.65], [0.12, 4.7, 17.71], [3.62, 6.55, 17.71], [4.86, 4.69, 18.6], [1.36, 6.57, 18.6], [1.06, 2.82, 18.8], [4.57, 0.94, 18.8], [5.81, 2.8, 19.69], [2.3, 0.95, 19.69], [6.07, 6.51, 19.75], [2.57, 4.74, 19.75], [1.16, 3.22, 21.27], [4.66, 0.53, 21.27], [5.88, 6.92, 21.33], [2.37, 4.34, 21.33], [3.64, 3.47, 21.9], [0.13, 0.28, 21.9], [5.97, 2.6, 22.12], [2.47, 1.15, 22.12], [5.64, 5.65, 22.28], [2.13, 5.61, 22.28], [4.34, 1.86, 23.91], [0.83, 1.89, 23.91], [4.0, 4.91, 24.07], [0.5, 6.35, 24.07], [6.34, 4.03, 24.29], [2.83, 7.22, 24.29], [4.1, 0.58, 24.87], [0.59, 3.17, 24.87], [1.8, 4.28, 24.92], [5.31, 6.97, 24.92], [3.93, 0.98, 26.45], [0.37, 2.77, 26.43], [4.17, 4.69, 26.54], [0.63, 6.55, 26.52], [1.88, 4.72, 27.38], [5.38, 6.55, 27.37], [5.12, 2.82, 27.58], [1.61, 0.94, 27.44], [2.78, 2.77, 28.49], [6.46, 0.96, 28.46], [3.0, 6.53, 28.6], [6.66, 4.67, 28.57], [5.18, 3.27, 30.09], [1.67, 0.42, 30.58], [2.83, 6.96, 30.2], [6.46, 4.33, 30.16], [0.61, 3.35, 30.84], [4.18, 0.47, 30.27], [2.95, 2.68, 30.8], [6.35, 1.07, 30.79], [2.46, 5.65, 31.07], [6.44, 5.71, 31.0], [3.19, 9.56, 6.66], [6.69, 9.19, 6.67], [3.08, 11.92, 6.64], [6.58, 14.33, 6.64], [5.38, 11.69, 6.62], [1.88, 14.56, 6.62], [3.0, 8.07, 7.25], [6.5, 10.67, 7.25], [0.81, 11.68, 7.29], [4.32, 14.57, 7.28], [2.75, 8.32, 8.89], [6.26, 10.43, 8.9], [3.13, 12.14, 8.89], [6.64, 14.11, 8.89], [0.79, 12.2, 9.77], [4.3, 14.06, 9.77], [4.02, 10.24, 10.02], [0.52, 8.51, 10.01], [1.76, 10.32, 10.9], [5.26, 8.43, 10.9], [2.02, 13.99, 10.97], [5.53, 12.26, 10.97], [4.12, 10.72, 12.48], [0.61, 8.03, 12.48], [1.83, 14.42, 12.53], [5.33, 11.84, 12.53], [6.6, 10.97, 13.11], [3.09, 7.78, 13.11], [1.92, 10.1, 13.33], [5.43, 8.66, 13.33], [1.59, 13.15, 13.49], [5.09, 13.11, 13.49], [0.29, 9.36, 15.12], [3.79, 9.4, 15.12], [6.96, 12.41, 15.28], [3.46, 13.85, 15.28], [2.29, 11.53, 15.49], [5.79, 14.72, 15.49], [0.05, 8.09, 16.07], [3.55, 10.67, 16.07], [4.77, 11.78, 16.12], [1.26, 14.47, 16.12], [6.86, 8.5, 17.65], [3.36, 10.26, 17.65], [0.12, 12.2, 17.71], [3.62, 14.05, 17.71], [4.86, 12.19, 18.6], [1.36, 14.07, 18.6], [1.06, 10.32, 18.8], [4.57, 8.44, 18.8], [5.81, 10.3, 19.69], [2.3, 8.45, 19.69], [6.07, 14.01, 19.75], [2.57, 12.25, 19.75], [1.16, 10.72, 21.27], [4.66, 8.03, 21.27], [5.88, 14.42, 21.33], [2.37, 11.84, 21.33], [3.64, 10.97, 21.9], [0.13, 7.78, 21.9], [5.97, 10.1, 22.12], [2.47, 8.66, 22.12], [5.64, 13.15, 22.28], [2.13, 13.11, 22.28], [4.34, 9.36, 23.91], [0.83, 9.4, 23.91], [4.0, 12.41, 24.07], [0.5, 13.85, 24.07], [6.34, 11.53, 24.29], [2.83, 14.72, 24.29], [4.1, 8.09, 24.87], [0.59, 10.67, 24.87], [1.8, 11.78, 24.92], [5.31, 14.47, 24.92], [3.92, 8.49, 26.45], [0.4, 10.25, 26.44], [4.22, 12.23, 26.56], [0.58, 14.02, 26.51], [1.9, 12.2, 27.35], [5.41, 14.04, 27.43], [5.19, 10.34, 27.64], [1.62, 8.42, 27.62], [2.87, 10.33, 28.47], [6.34, 8.42, 28.5], [2.89, 14.11, 28.51], [6.84, 12.08, 28.71], [5.25, 10.79, 30.17], [1.64, 8.12, 30.17], [2.93, 14.43, 30.12], [6.57, 11.78, 30.33], [0.64, 10.81, 31.14], [4.12, 7.87, 30.57], [2.98, 10.4, 30.75], [6.33, 8.25, 30.83], [2.79, 13.05, 30.95], [6.55, 13.24, 31.04], [2.78, 2.11, 45.22], [6.44, 2.12, 45.22], [4.6, 14.61, 43.5], [1.11, 14.61, 43.84], [6.39, 2.11, 41.89], [2.84, 2.11, 41.89], [1.1, 14.61, 40.15], [4.61, 14.61, 40.15], [2.85, 2.11, 38.43], [6.36, 2.11, 38.43], [4.57, 14.68, 36.85], [1.1, 14.64, 36.62], [6.4, 2.02, 34.7], [2.7, 1.98, 34.63], [1.2, 13.7, 32.69], [4.66, 14.66, 33.43], [2.78, 7.11, 45.22], [6.44, 7.12, 45.22], [4.6, 4.61, 43.5], [1.11, 4.61, 43.84], [6.39, 7.11, 41.89], [2.84, 7.11, 41.89], [1.1, 4.61, 40.15], [4.61, 4.61, 40.15], [2.85, 7.11, 38.43], [6.36, 7.11, 38.43], [4.63, 4.58, 36.78], [1.12, 4.58, 36.62], [6.18, 7.08, 34.86], [2.84, 7.07, 34.92], [0.97, 5.0, 32.87], [4.49, 4.31, 33.43], [2.78, 12.11, 45.22], [6.44, 12.12, 45.22], [4.6, 9.61, 43.5], [1.11, 9.61, 43.84], [6.39, 12.11, 41.89], [2.84, 12.11, 41.89], [1.1, 9.61, 40.15], [4.61, 9.61, 40.15], [2.85, 12.11, 38.43], [6.36, 12.11, 38.43], [4.61, 9.58, 36.86], [1.11, 9.59, 36.92], [6.25, 12.25, 35.09], [2.97, 12.12, 35.04], [0.95, 9.75, 33.78], [4.53, 9.62, 33.6]], "relaxed_positions_A": [[3.19, 2.06, 6.66], [6.69, 1.68, 6.67], [3.08, 4.42, 6.64], [6.58, 6.83, 6.64], [5.38, 4.18, 6.62], [1.88, 7.06, 6.62], [3.0, 0.57, 7.25], [6.5, 3.17, 7.25], [0.81, 4.18, 7.29], [4.32, 7.07, 7.28], [2.75, 0.82, 8.89], [6.26, 2.93, 8.9], [3.13, 4.63, 8.89], [6.64, 6.61, 8.89], [0.79, 4.69, 9.77], [4.3, 6.56, 9.77], [4.02, 2.74, 10.02], [0.52, 1.01, 10.01], [1.76, 2.82, 10.9], [5.26, 0.93, 10.9], [2.02, 6.49, 10.97], [5.53, 4.76, 10.97], [4.12, 3.22, 12.48], [0.61, 0.53, 12.48], [1.83, 6.92, 12.53], [5.33, 4.34, 12.53], [6.6, 3.47, 13.11], [3.09, 0.28, 13.11], [1.92, 2.6, 13.33], [5.43, 1.15, 13.33], [1.59, 5.65, 13.49], [5.09, 5.61, 13.49], [0.29, 1.86, 15.12], [3.79, 1.89, 15.12], [6.96, 4.91, 15.28], [3.46, 6.35, 15.28], [2.29, 4.03, 15.49], [5.79, 7.22, 15.49], [0.05, 0.58, 16.07], [3.55, 3.17, 16.07], [4.77, 4.28, 16.12], [1.26, 6.97, 16.12], [6.86, 0.99, 17.65], [3.36, 2.76, 17.65], [0.12, 4.7, 17.71], [3.62, 6.55, 17.71], [4.86, 4.69, 18.6], [1.36, 6.57, 18.6], [1.06, 2.82, 18.8], [4.57, 0.94, 18.8], [5.81, 2.8, 19.69], [2.3, 0.95, 19.69], [6.07, 6.51, 19.75], [2.57, 4.74, 19.75], [1.16, 3.22, 21.27], [4.66, 0.53, 21.27], [5.88, 6.92, 21.33], [2.37, 4.34, 21.33], [3.64, 3.47, 21.9], [0.13, 0.28, 21.9], [5.97, 2.6, 22.12], [2.47, 1.15, 22.12], [5.64, 5.65, 22.28], [2.13, 5.61, 22.28], [4.34, 1.86, 23.91], [0.83, 1.89, 23.91], [4.0, 4.91, 24.07], [0.5, 6.35, 24.07], [6.34, 4.03, 24.29], [2.83, 7.22, 24.29], [4.1, 0.58, 24.87], [0.59, 3.17, 24.87], [1.8, 4.28, 24.92], [5.31, 6.97, 24.92], [3.91, 0.99, 26.45], [0.39, 2.75, 26.44], [4.18, 4.7, 26.5], [0.63, 6.58, 26.5], [1.88, 4.72, 27.38], [5.37, 6.57, 27.39], [5.13, 2.83, 27.59], [1.61, 0.94, 27.58], [2.82, 2.82, 28.47], [6.4, 0.96, 28.45], [3.01, 6.52, 28.56], [6.67, 4.7, 28.56], [5.2, 3.29, 30.06], [1.66, 0.51, 30.27], [2.84, 6.91, 30.18], [6.48, 4.33, 30.16], [0.62, 3.35, 30.82], [4.18, 0.45, 30.34], [2.97, 2.75, 30.79], [6.37, 1.03, 30.82], [2.48, 5.57, 31.0], [6.46, 5.69, 31.02], [3.19, 9.56, 6.66], [6.69, 9.19, 6.67], [3.08, 11.92, 6.64], [6.58, 14.33, 6.64], [5.38, 11.69, 6.62], [1.88, 14.56, 6.62], [3.0, 8.07, 7.25], [6.5, 10.67, 7.25], [0.81, 11.68, 7.29], [4.32, 14.57, 7.28], [2.75, 8.32, 8.89], [6.26, 10.43, 8.9], [3.13, 12.14, 8.89], [6.64, 14.11, 8.89], [0.79, 12.2, 9.77], [4.3, 14.06, 9.77], [4.02, 10.24, 10.02], [0.52, 8.51, 10.01], [1.76, 10.32, 10.9], [5.26, 8.43, 10.9], [2.02, 13.99, 10.97], [5.53, 12.26, 10.97], [4.12, 10.72, 12.48], [0.61, 8.03, 12.48], [1.83, 14.42, 12.53], [5.33, 11.84, 12.53], [6.6, 10.97, 13.11], [3.09, 7.78, 13.11], [1.92, 10.1, 13.33], [5.43, 8.66, 13.33], [1.59, 13.15, 13.49], [5.09, 13.11, 13.49], [0.29, 9.36, 15.12], [3.79, 9.4, 15.12], [6.96, 12.41, 15.28], [3.46, 13.85, 15.28], [2.29, 11.53, 15.49], [5.79, 14.72, 15.49], [0.05, 8.09, 16.07], [3.55, 10.67, 16.07], [4.77, 11.78, 16.12], [1.26, 14.47, 16.12], [6.86, 8.5, 17.65], [3.36, 10.26, 17.65], [0.12, 12.2, 17.71], [3.62, 14.05, 17.71], [4.86, 12.19, 18.6], [1.36, 14.07, 18.6], [1.06, 10.32, 18.8], [4.57, 8.44, 18.8], [5.81, 10.3, 19.69], [2.3, 8.45, 19.69], [6.07, 14.01, 19.75], [2.57, 12.25, 19.75], [1.16, 10.72, 21.27], [4.66, 8.03, 21.27], [5.88, 14.42, 21.33], [2.37, 11.84, 21.33], [3.64, 10.97, 21.9], [0.13, 7.78, 21.9], [5.97, 10.1, 22.12], [2.47, 8.66, 22.12], [5.64, 13.15, 22.28], [2.13, 13.11, 22.28], [4.34, 9.36, 23.91], [0.83, 9.4, 23.91], [4.0, 12.41, 24.07], [0.5, 13.85, 24.07], [6.34, 11.53, 24.29], [2.83, 14.72, 24.29], [4.1, 8.09, 24.87], [0.59, 10.67, 24.87], [1.8, 11.78, 24.92], [5.31, 14.47, 24.92], [3.92, 8.5, 26.45], [0.39, 10.26, 26.44], [4.23, 12.21, 26.52], [0.62, 14.06, 26.5], [1.9, 12.2, 27.35], [5.41, 14.05, 27.42], [5.17, 10.35, 27.69], [1.62, 8.43, 27.65], [2.86, 10.35, 28.48], [6.35, 8.43, 28.49], [3.01, 14.04, 28.5], [6.82, 12.15, 28.67], [5.19, 10.95, 30.15], [1.65, 8.06, 30.16], [2.93, 14.45, 30.1], [6.56, 11.85, 30.3], [0.61, 10.82, 31.05], [4.15, 7.8, 30.53], [2.96, 10.49, 30.79], [6.33, 8.2, 30.87], [2.69, 13.11, 30.98], [6.59, 13.31, 31.03], [2.73, 2.03, 45.34], [6.39, 2.04, 45.34], [4.56, 14.53, 43.61], [1.06, 14.53, 43.95], [6.34, 2.03, 42.0], [2.79, 2.03, 42.0], [1.05, 14.53, 40.27], [4.56, 14.53, 40.27], [2.8, 2.03, 38.54], [6.31, 2.03, 38.54], [4.53, 14.53, 36.93], [1.04, 14.53, 36.75], [6.37, 1.9, 34.65], [2.69, 1.88, 34.62], [1.14, 13.69, 32.83], [4.6, 14.51, 33.48], [2.73, 7.03, 45.34], [6.39, 7.04, 45.34], [4.56, 4.53, 43.61], [1.06, 4.53, 43.95], [6.34, 7.03, 42.0], [2.79, 7.03, 42.0], [1.05, 4.53, 40.27], [4.56, 4.53, 40.27], [2.8, 7.03, 38.54], [6.31, 7.03, 38.54], [4.57, 4.59, 36.86], [1.05, 4.52, 36.72], [6.2, 7.01, 34.92], [2.81, 7.03, 34.99], [1.0, 5.01, 32.89], [4.52, 4.24, 33.51], [2.73, 12.03, 45.34], [6.39, 12.04, 45.34], [4.56, 9.53, 43.61], [1.06, 9.53, 43.95], [6.34, 12.03, 42.0], [2.79, 12.03, 42.0], [1.05, 9.53, 40.27], [4.56, 9.53, 40.27], [2.8, 12.03, 38.54], [6.31, 12.03, 38.54], [4.56, 9.51, 36.92], [1.05, 9.49, 37.0], [6.19, 12.12, 35.1], [2.87, 12.04, 35.1], [0.93, 9.65, 33.83], [4.49, 9.54, 33.6]], "largest_force_eV_per_A": 0.03}, "run_times": ["structure search with the learned potential PET-MAD and D3 (240 atoms): 679 s on 16 vCPUs (AMD EPYC).", "r²SCAN+rVV10 potentials and edges of a bulk crystal in our DFT code (32 atoms): 19 s on 16 vCPUs (Intel Xeon).", "HSE06 band edges of a bulk crystal in our DFT code (32 atoms): 12 s on 60 vCPUs (AMD EPYC).", "r²SCAN+rVV10 relaxation of a slab in our DFT code (240 atoms): 7,202 s on 16 vCPUs (AMD EPYC).", "r²SCAN+rVV10 relaxation of a slab in our DFT code, 7 runs (48 to 240 atoms): 68 to 3,138 s each on 16 vCPUs (AMD EPYC, Intel Xeon).", "r²SCAN+rVV10 single point of a slab in our DFT code, 3 runs (240 atoms): 322 to 422 s each on 60 vCPUs (AMD EPYC, Intel Xeon).", "r²SCAN+rVV10 single point of a slab in our DFT code, 4 runs (48 to 192 atoms): 33 to 354 s each on 16 vCPUs (AMD EPYC)."]}